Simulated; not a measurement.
{"material": "I4₁/a CaZnF₄(001) on Fm-3m BaS(100)", "family": "junctions of semiconductors and insulators", "design": {"substrate": "BaS", "film": "CaZnF4", "fit": 1}, "method": "One abrupt interface between two stoichiometric slabs in vacuum, at 0 K, with the film strained to the substrate. Indices are on the axes of each space group's standard setting. Each crystal was relaxed beforehand in r²SCAN+rVV10 in VASP. The learned potential PET-MAD ranked its faces and endings, and with D3 chose the arrangement, and but for magnetic metals and some other magnets set the film's thinning and inner displacements and each slab's far face, which DFT holds as they are. r²SCAN+rVV10 in our DFT code (PAW, 480 eV, dipole correction) relaxed up to 6 Å on each side of the interface, and the same atoms of each slab alone, for up to three pairs of endings. The values are those of the pair with the highest work of separation less the cost of its two cuts, which is the potential's less what the bare slabs gain in DFT. Band edges are those of the unstrained bulk crystals in HSE06, plus any spin–orbit shift from r²SCAN in VASP, lined up by the atoms' potentials in each slab's middle, and followed to the interface along any field there.", "check_against_measurements": {"summary": "The valence offsets were compared with published measurements on 103 pairs, whatever face was measured, and the conduction offsets on 40, many of them derived from measured gaps. They were 0.91 and 0.93 eV off (root mean square). Half of the valence offsets were within 0.38 eV, but 19 missed by over 1 eV, and the worst by 3.9 eV. Sorted afterwards, those with a face that is said to be made neutral by a partly filled plane, or with a warning of a field, did no better than predicting no change, and those with a gap of over 6 eV were about 1.2 eV off. The work and the dipole are unchecked. About a fifth of the library was added after this comparison: most of its magnets, ordered alloys and semimetals, every crystal of over 24 atoms, and those with Pr, Nd or a noble gas.", "properties": {"valence offset": {"bar": "missed, with a mean error in a change of 0.92 eV, against a bar of 0.35 and 1.76 for predicting no change", "least_change_taken_as_resolved": "0.95 eV"}, "conduction offset": {"bar": "missed, with a mean error in a change of 0.70 eV, against a bar of 0.35 and 1.42 for predicting no change", "least_change_taken_as_resolved": "0.95 eV"}}}, "known_limit": "Our DFT code often warns that a k-mesh, which is shifted off Γ, lacks the crystal's symmetry. For 107 bulk crystals with that warning, the HSE06 gaps were within 0.1 eV of VASP's. Its effect on the slabs is untested.", "warnings": ["Nothing tests how far the two crystals would react in time, or whether this interface could be grown. Other faces, endings or oxygen contents can give very different values."], "caution": "Some of these results are doubtful; see the notes after them.", "substrate": {"formula": "BaS", "space_group": "Fm-3m", "lattice_lengths_A": [6.388, 6.388, 6.388], "face": "(100)", "cells_in_the_ending": 1, "outer_planes_before_relaxing": "BaS, BaS at 3.2 Å", "on_the_relaxed_bare_face": "each element's outermost atom lies at a depth of 0.0 Å for Ba and 0.0 Å for S", "hse06_gap_eV": 3.07, "r2scan_rvv10_gap_without_spin_orbit_coupling_eV": 2.5, "spin_orbit_coupling_included": true, "bare_ionisation_energy_eV": 4.93, "bare_electron_affinity_eV": 1.86}, "film": {"formula": "CaZnF4", "space_group": "I4_1/a", "lattice_lengths_A": [5.239, 5.239, 10.921], "face": "(001)", "cells_in_the_ending": 1, "outer_planes_before_relaxing": "F₂, CaZn at 1.0 Å, F₂ at 2.0 Å, F₂ at 2.7 Å", "on_the_relaxed_bare_face": "each element's outermost atom lies at a depth of 0.0 Å for F, 0.9 Å for Zn and 1.1 Å for Ca", "note": "The lattice lengths are the unstrained crystal's, and the bare levels the strained film's.", "hse06_gap_eV": 7.82, "r2scan_rvv10_gap_without_spin_orbit_coupling_eV": 6.02, "spin_orbit_coupling_included": true, "bare_ionisation_energy_eV": 10.6, "bare_electron_affinity_eV": 2.78}, "fit": "4 cells of CaZnF₄(001) on 5 of BaS(100), with [010] along [01-3], in 102.0 Å² and 228 atoms; the film is strained by −3.6% and −3.6% in the plane and +3.5% along its normal", "values": {"valence_offset_eV": -5.07, "conduction_offset_eV": -0.32, "work_of_separation_J_per_m2": 0.57, "shortest_distance_across_A": 2.28, "interface_dipole_eV": 0.6, "alignment": "staggered (type II), with the lower conduction edge in CaZnF₄ and the higher valence edge in BaS"}, "standard_errors": {}, "definitions": {"valence_offset_eV": "The film's valence edge less the substrate's.", "conduction_offset_eV": "The film's conduction edge less the substrate's.", "work_of_separation_J_per_m2": "The energy to part the interface into two relaxed slabs, with the film still strained.", "shortest_distance_across_A": "The shortest distance between an atom of the substrate and one of the film.", "interface_dipole_eV": "How far joining raises the film's levels against the substrate's, from where a common vacuum level puts them."}, "search": ["the learned potential PET-MAD, with D3's dispersion, relaxed 32 placings, and has a work of separation of 0.78 J/m² for this one", "BaS ends, before relaxing and in one cell of its face, in BaS, BaS at 3.2 Å", "CaZnF₄ ends, before relaxing and in one cell of its face, in F₂, CaZn at 1.0 Å, F₂ at 2.0 Å, F₂ at 2.7 Å"], "other_endings": [], "bonding": "shortest distance across 2.28 Å (Zn–S, the film's atom first); contacts within 1.17 times their covalent radii and 0.7 Å of both atoms' shortest: Zn–S 1.0 per nm² at 2.28 Å, F–Ba 6.9 per nm² at 2.67–2.89 Å, Ca–S 2.0 per nm² at 2.89–3.10 Å", "structure": {"cell_A": [[4.517, 9.034, 0.0], [-9.034, 4.517, 0.0], [0.0, 0.0, 51.2]], "symbols": "Ba S Ba S Ba S Ba S Ba S Ba S Ba S Ba S Ba S Ba S Ba S Ba S Ba S Ba S Ba S Ba S Ba S Ba S Ba S Ba S Ba S Ba S Ba S Ba S Ba S Ba S Ba S Ba S Ba S Ba S F F Ca Zn F F F F Ca Zn F F F F Ca Zn F F F F Ca Zn F F F F Ca Zn F F F F Ca Zn F F F F Ca Zn F F F F Ca Zn F F F F Ca Zn F F F F Ca Zn F F F F Ca Zn F F F F Ca Zn F F F F Ca Zn F F F F Ca Zn F F F F Ca Zn F F F F Ca Zn F F F F Ca Zn F F F F Ca Zn F F F F Ca Zn F F F F Ca Zn F F F F Ca Zn F F F F Ca Zn F F F F Ca Zn F F F F Ca Zn F F F F Ca Zn F F F F Ca Zn F F F F Ca Zn F F F F Ca Zn F F", "substrate_atoms": 60, "positions_from_the_learned_potential_A": [[-2.26, 6.78, 6.9], [-4.51, 4.52, 6.91], [-4.51, 4.52, 10.04], [-2.26, 6.78, 10.03], [-2.26, 6.78, 13.25], [-4.52, 4.52, 13.25], [-4.52, 4.52, 16.44], [-2.26, 6.78, 16.44], [-2.27, 6.79, 19.61], [-4.53, 4.5, 19.64], [-4.54, 4.61, 22.96], [-2.24, 6.78, 22.59], [-2.26, 11.29, 6.9], [-4.51, 9.04, 6.91], [-4.51, 9.04, 10.04], [-2.26, 11.3, 10.03], [-2.26, 11.29, 13.25], [-4.52, 9.03, 13.25], [-4.52, 9.03, 16.44], [-2.26, 11.29, 16.44], [-2.25, 11.27, 19.75], [-4.52, 9.06, 19.6], [-4.53, 8.93, 22.91], [-2.25, 11.19, 23.0], [-6.77, 6.78, 6.9], [-9.03, 4.52, 6.91], [-9.03, 4.52, 10.04], [-6.77, 6.78, 10.03], [-6.78, 6.78, 13.25], [0.0, 0.0, 13.25], [0.0, 0.0, 16.44], [-6.78, 6.78, 16.44], [-6.78, 6.79, 19.66], [-9.02, 4.51, 19.63], [-8.96, 4.55, 22.96], [-6.84, 6.9, 22.71], [2.26, 6.78, 6.9], [0.0, 4.52, 6.91], [0.0, 4.52, 10.04], [2.26, 6.78, 10.03], [2.26, 6.78, 13.25], [-0.0, 4.52, 13.25], [-0.0, 4.52, 16.44], [2.26, 6.78, 16.44], [2.28, 6.8, 19.72], [-0.0, 4.54, 19.56], [-0.05, 4.64, 22.76], [2.3, 6.79, 22.86], [-2.26, 2.26, 6.9], [0.0, 9.04, 6.91], [0.0, 9.04, 10.04], [-2.26, 2.26, 10.03], [-2.26, 2.26, 13.25], [-0.0, 9.03, 13.25], [-0.0, 9.03, 16.44], [-2.26, 2.26, 16.44], [-2.26, 2.26, 19.63], [0.02, 9.05, 19.63], [0.03, 8.95, 22.99], [-2.19, 2.22, 22.68], [-0.69, 2.51, 44.3], [0.11, 10.61, 44.3], [-2.55, 2.03, 43.21], [-1.42, 9.94, 43.43], [2.34, 9.06, 42.31], [-2.93, 4.05, 42.31], [0.5, 10.82, 41.43], [-1.09, 2.29, 41.43], [0.84, 8.81, 40.47], [-4.81, 3.17, 40.4], [-3.38, 3.92, 39.39], [2.8, 9.17, 39.39], [0.56, 10.32, 38.66], [-1.14, 2.78, 38.66], [-1.42, 9.94, 37.61], [-2.55, 2.03, 37.61], [-3.29, 3.44, 36.55], [2.71, 9.66, 36.55], [-0.67, 2.88, 35.84], [0.1, 10.22, 35.84], [-4.8, 3.16, 34.78], [0.84, 8.81, 34.78], [2.25, 9.55, 33.73], [-2.83, 3.55, 33.73], [-0.57, 2.42, 33.01], [-0.01, 10.68, 33.01], [-2.55, 2.03, 31.96], [-1.42, 9.94, 31.96], [2.36, 9.09, 30.9], [-2.93, 4.01, 30.9], [0.52, 10.72, 30.1], [-1.07, 2.31, 30.07], [0.9, 8.75, 29.11], [-4.88, 3.18, 29.3], [-3.37, 3.64, 28.17], [2.91, 8.84, 28.04], [0.42, 10.47, 25.42], [-1.35, 2.63, 26.56], [-1.73, 10.61, 25.87], [-2.32, 2.1, 24.96], [-2.84, 4.17, 24.88], [2.96, 9.17, 25.07], [1.56, 7.02, 44.3], [-2.15, 6.09, 44.3], [-0.29, 6.55, 43.21], [-3.68, 5.42, 43.43], [0.08, 4.54, 42.31], [-0.67, 8.56, 42.31], [-1.75, 6.3, 41.43], [1.17, 6.81, 41.43], [-1.42, 4.29, 40.47], [-2.55, 7.68, 40.4], [-1.12, 8.44, 39.39], [0.55, 4.66, 39.39], [-1.7, 5.81, 38.66], [1.12, 7.29, 38.66], [-3.67, 5.42, 37.61], [-0.29, 6.55, 37.61], [-1.03, 7.96, 36.55], [0.46, 5.14, 36.55], [1.59, 7.4, 35.84], [-2.16, 5.7, 35.84], [-2.55, 7.68, 34.78], [-1.42, 4.29, 34.78], [-0.01, 5.03, 33.73], [-0.57, 8.06, 33.73], [1.69, 6.93, 33.01], [-2.26, 6.16, 33.01], [-0.29, 6.55, 31.96], [-3.68, 5.42, 31.96], [0.1, 4.57, 30.9], [-0.67, 8.53, 30.9], [-1.81, 6.29, 30.14], [1.22, 6.81, 30.12], [-1.47, 4.32, 29.17], [-2.46, 7.73, 29.07], [-0.95, 8.24, 28.02], [0.52, 4.44, 28.18], [-1.79, 5.76, 27.33], [1.16, 7.06, 27.2], [-3.82, 5.11, 26.54], [-0.57, 6.84, 26.31], [-1.22, 8.34, 25.33], [0.18, 5.24, 25.36], [-5.21, 4.76, 44.3], [-4.41, 12.87, 44.3], [-7.07, 4.29, 43.21], [3.1, 7.68, 43.43], [-2.18, 11.32, 42.31], [-7.44, 6.3, 42.31], [-4.01, 13.07, 41.43], [-5.61, 4.55, 41.43], [-3.68, 11.07, 40.47], [-0.29, 0.91, 40.4], [-7.9, 6.18, 39.39], [-1.71, 11.43, 39.39], [-3.96, 12.58, 38.66], [-5.65, 5.03, 38.66], [3.1, 7.68, 37.61], [-7.06, 4.29, 37.61], [-7.81, 5.7, 36.55], [-1.8, 11.92, 36.55], [-5.19, 5.14, 35.84], [-4.42, 12.48, 35.84], [-0.29, 0.9, 34.78], [-3.68, 11.07, 34.78], [-2.27, 11.81, 33.73], [-7.34, 5.81, 33.73], [-5.09, 4.68, 33.01], [-4.52, 12.94, 33.01], [-7.06, 4.29, 31.96], [3.1, 7.68, 31.96], [-2.16, 11.35, 30.9], [-7.45, 6.27, 30.9], [-3.9, 13.01, 29.97], [-5.49, 4.61, 30.34], [-3.62, 10.97, 29.07], [-0.44, 0.81, 29.15], [-8.05, 6.01, 27.98], [-1.51, 11.24, 28.09], [-3.69, 12.08, 26.73], [-5.71, 4.9, 27.81], [3.09, 7.26, 26.12], [-7.17, 4.68, 26.56], [-8.06, 5.75, 25.3], [-5.66, 3.91, 25.5], [-2.95, 9.28, 44.3], [-6.67, 8.35, 44.3], [-4.81, 8.81, 43.21], [0.84, 3.16, 43.43], [-4.43, 6.8, 42.31], [-5.18, 10.82, 42.31], [-6.27, 8.56, 41.43], [-3.35, 9.07, 41.43], [-5.94, 6.55, 40.47], [1.97, 5.43, 40.4], [-5.64, 10.7, 39.39], [-3.97, 6.91, 39.39], [-6.22, 8.06, 38.66], [-3.39, 9.55, 38.66], [0.84, 3.16, 37.61], [-4.8, 8.81, 37.61], [-5.55, 10.22, 36.55], [-4.06, 7.4, 36.55], [-2.93, 9.66, 35.84], [-6.68, 7.96, 35.84], [1.97, 5.42, 34.78], [-5.93, 6.55, 34.78], [-4.52, 7.29, 33.73], [-5.09, 10.32, 33.73], [-2.83, 9.19, 33.01], [-6.78, 8.42, 33.01], [-4.8, 8.81, 31.96], [0.84, 3.16, 31.96], [-4.42, 6.83, 30.9], [-5.19, 10.79, 30.9], [-6.33, 8.57, 30.15], [-3.29, 9.06, 30.13], [-5.99, 6.58, 29.25], [1.92, 5.41, 29.07], [-5.58, 10.46, 28.03], [-3.99, 6.97, 28.1], [-6.3, 7.84, 27.24], [-3.15, 9.4, 27.33], [0.72, 3.24, 26.28], [-4.58, 8.38, 26.57], [-5.01, 9.84, 25.34], [-4.36, 6.93, 25.31]], "relaxed_positions_A": [[-2.26, 6.78, 6.9], [-4.51, 4.52, 6.91], [-4.51, 4.52, 10.04], [-2.26, 6.78, 10.03], [-2.26, 6.78, 13.25], [-4.52, 4.52, 13.25], [-4.52, 4.52, 16.44], [-2.26, 6.78, 16.44], [-2.28, 6.79, 19.58], [-4.54, 4.49, 19.7], [-4.53, 4.62, 22.93], [-2.24, 6.79, 22.6], [-2.26, 11.29, 6.9], [-4.51, 9.04, 6.91], [-4.51, 9.04, 10.04], [-2.26, 11.3, 10.03], [-2.26, 11.29, 13.25], [-4.52, 9.03, 13.25], [-4.52, 9.03, 16.44], [-2.26, 11.29, 16.44], [-2.25, 11.28, 19.71], [-4.53, 9.07, 19.64], [-4.53, 8.94, 22.84], [-2.25, 11.19, 23.06], [-6.77, 6.78, 6.9], [-9.03, 4.52, 6.91], [-9.03, 4.52, 10.04], [-6.77, 6.78, 10.03], [-6.78, 6.78, 13.25], [0.0, 0.0, 13.25], [0.0, 0.0, 16.44], [-6.78, 6.78, 16.44], [-6.78, 6.79, 19.64], [-9.02, 4.51, 19.69], [-8.96, 4.56, 22.91], [-6.87, 6.92, 22.74], [2.26, 6.78, 6.9], [0.0, 4.52, 6.91], [0.0, 4.52, 10.04], [2.26, 6.78, 10.03], [2.26, 6.78, 13.25], [0.0, 4.52, 13.25], [0.0, 4.52, 16.44], [2.26, 6.78, 16.44], [2.27, 6.79, 19.69], [-0.0, 4.54, 19.59], [-0.07, 4.64, 22.72], [2.3, 6.79, 22.98], [-2.26, 2.26, 6.9], [0.0, 9.04, 6.91], [0.0, 9.04, 10.04], [-2.26, 2.26, 10.03], [-2.26, 2.26, 13.25], [0.0, 9.03, 13.25], [0.0, 9.03, 16.44], [-2.26, 2.26, 16.44], [-2.26, 2.26, 19.61], [0.02, 9.05, 19.67], [0.02, 8.95, 22.88], [-2.21, 2.19, 22.73], [-0.71, 2.52, 44.22], [0.09, 10.62, 44.22], [-2.57, 2.04, 43.13], [-1.44, 9.95, 43.35], [2.32, 9.07, 42.23], [-2.95, 4.05, 42.23], [0.48, 10.82, 41.35], [-1.11, 2.3, 41.35], [0.82, 8.82, 40.39], [-4.83, 3.18, 40.32], [-3.4, 3.93, 39.31], [2.78, 9.18, 39.31], [0.54, 10.33, 38.58], [-1.16, 2.79, 38.58], [-1.44, 9.95, 37.53], [-2.57, 2.04, 37.53], [-3.31, 3.45, 36.47], [2.69, 9.67, 36.47], [-0.69, 2.89, 35.75], [0.08, 10.23, 35.75], [-4.83, 3.17, 34.7], [0.82, 8.82, 34.7], [2.23, 9.56, 33.65], [-2.85, 3.56, 33.65], [-0.59, 2.43, 32.93], [-0.03, 10.69, 32.93], [-2.57, 2.04, 31.88], [-1.44, 9.95, 31.88], [2.34, 9.1, 30.82], [-2.95, 4.02, 30.82], [0.48, 10.73, 30.08], [-1.07, 2.3, 30.02], [0.89, 8.77, 29.0], [-4.91, 3.19, 29.22], [-3.38, 3.64, 28.15], [2.91, 8.8, 28.02], [0.48, 10.51, 25.72], [-1.3, 2.64, 26.66], [-1.7, 10.56, 25.83], [-2.32, 2.08, 25.01], [-2.78, 4.14, 24.9], [2.99, 9.21, 25.15], [1.54, 7.03, 44.22], [-2.17, 6.1, 44.22], [-0.31, 6.56, 43.13], [-3.7, 5.43, 43.35], [0.06, 4.55, 42.23], [-0.69, 8.57, 42.23], [-1.77, 6.31, 41.35], [1.15, 6.82, 41.35], [-1.44, 4.3, 40.39], [-2.57, 7.69, 40.32], [-1.14, 8.45, 39.31], [0.52, 4.67, 39.31], [-1.72, 5.81, 38.58], [1.1, 7.3, 38.58], [-3.7, 5.43, 37.53], [-0.31, 6.56, 37.53], [-1.05, 7.97, 36.47], [0.43, 5.15, 36.47], [1.56, 7.41, 35.75], [-2.18, 5.71, 35.75], [-2.57, 7.69, 34.7], [-1.44, 4.3, 34.7], [-0.03, 5.04, 33.65], [-0.59, 8.07, 33.65], [1.67, 6.94, 32.93], [-2.29, 6.17, 32.93], [-0.31, 6.56, 31.88], [-3.7, 5.43, 31.88], [0.08, 4.58, 30.82], [-0.69, 8.54, 30.82], [-1.83, 6.28, 30.09], [1.21, 6.83, 30.06], [-1.47, 4.3, 29.05], [-2.49, 7.73, 28.99], [-0.95, 8.21, 27.99], [0.53, 4.4, 28.11], [-1.8, 5.77, 27.29], [1.17, 7.03, 27.19], [-3.82, 5.07, 26.49], [-0.55, 6.81, 26.24], [-1.16, 8.36, 25.31], [0.19, 5.21, 25.35], [-5.23, 4.77, 44.22], [-4.43, 12.88, 44.22], [-7.09, 4.3, 43.13], [3.07, 7.69, 43.35], [-2.2, 11.33, 42.23], [-7.46, 6.31, 42.23], [-4.03, 13.08, 41.35], [-5.63, 4.56, 41.35], [-3.7, 11.08, 40.39], [-0.31, 0.92, 40.32], [-7.92, 6.19, 39.31], [-1.73, 11.44, 39.31], [-3.98, 12.59, 38.58], [-5.67, 5.04, 38.58], [3.08, 7.69, 37.53], [-7.08, 4.3, 37.53], [-7.83, 5.71, 36.47], [-1.82, 11.92, 36.47], [-5.21, 5.15, 35.75], [-4.44, 12.49, 35.75], [-0.31, 0.91, 34.7], [-3.7, 11.07, 34.7], [-2.29, 11.82, 33.65], [-7.37, 5.81, 33.65], [-5.11, 4.68, 32.93], [-4.54, 12.95, 32.93], [-7.08, 4.3, 31.88], [3.08, 7.69, 31.88], [-2.18, 11.36, 30.82], [-7.47, 6.28, 30.82], [-3.95, 13.02, 29.95], [-5.5, 4.62, 30.31], [-3.65, 10.99, 28.97], [-0.43, 0.83, 29.03], [-8.01, 6.01, 27.94], [-1.53, 11.2, 28.08], [-3.71, 12.06, 26.77], [-5.72, 4.85, 27.8], [3.06, 7.21, 25.96], [-7.15, 4.61, 26.49], [-8.06, 5.69, 25.29], [-5.62, 3.88, 25.5], [-2.97, 9.29, 44.22], [-6.69, 8.36, 44.22], [-4.83, 8.82, 43.13], [0.82, 3.17, 43.35], [-4.46, 6.81, 42.23], [-5.21, 10.83, 42.23], [-6.29, 8.57, 41.35], [-3.37, 9.07, 41.35], [-5.96, 6.56, 40.39], [1.95, 5.43, 40.32], [-5.66, 10.71, 39.31], [-3.99, 6.92, 39.31], [-6.24, 8.07, 38.58], [-3.42, 9.56, 38.58], [0.82, 3.17, 37.53], [-4.83, 8.82, 37.53], [-5.57, 10.23, 36.47], [-4.08, 7.41, 36.47], [-2.95, 9.67, 35.75], [-6.7, 7.97, 35.75], [1.95, 5.43, 34.7], [-5.95, 6.56, 34.7], [-4.54, 7.3, 33.65], [-5.11, 10.33, 33.65], [-2.85, 9.2, 32.93], [-6.8, 8.43, 32.93], [-4.82, 8.82, 31.88], [0.82, 3.17, 31.88], [-4.44, 6.84, 30.82], [-5.21, 10.8, 30.82], [-6.36, 8.59, 30.1], [-3.29, 9.08, 30.11], [-6.01, 6.59, 29.16], [1.91, 5.44, 28.96], [-5.58, 10.45, 27.96], [-4.01, 6.92, 28.08], [-6.3, 7.87, 27.21], [-3.15, 9.33, 27.36], [0.74, 3.2, 26.18], [-4.57, 8.35, 26.5], [-4.87, 9.84, 25.32], [-4.37, 6.88, 25.31]], "largest_force_eV_per_A": 0.029}, "notes_on_the_results": {"warnings": ["In the slab of CaZnF₄, the elements' potentials have shifted from the bulk's by amounts that differ by 0.28 eV, and their mean places its edges.", "The joined cell has rearranged, moving an atom of F in CaZnF₄ by 1.6 Å, and another search could end elsewhere."]}, "run_times": ["structure search with the learned potential PET-MAD and D3 (228 atoms): 643 s on 16 vCPUs (AMD EPYC).", "r²SCAN+rVV10 potentials and edges of a bulk crystal in our DFT code, 2 runs (2 to 12 atoms): 5 to 9 s each on 16 vCPUs (AMD EPYC).", "HSE06 band edges of a bulk crystal in our DFT code, 2 runs (2 to 12 atoms): 8 to 11 s each on 16 vCPUs (AMD EPYC).", "r²SCAN+rVV10 relaxation of a slab in our DFT code, 3 runs (60 to 228 atoms): 40 to 1,619 s each on 16 vCPUs (Intel Xeon).", "r²SCAN+rVV10 single point of a slab in our DFT code, 3 runs (60 to 228 atoms): 112 to 311 s each on 16 vCPUs (Intel Xeon)."]}